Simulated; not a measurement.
{"material": "P6₃/mcm Zr₅Si₃(10-10) on Fm-3m MgSe(100)", "family": "metals on semiconductors and insulators", "design": {"substrate": "MgSe", "film": "Zr5Si3", "fit": 1}, "method": "One abrupt interface between two stoichiometric slabs in vacuum, at 0 K, with the film strained to the substrate. Indices are on the axes of each space group's standard setting. Each crystal was relaxed beforehand in r²SCAN+rVV10 in VASP. The learned potential PET-MAD ranked its faces and endings, and with D3 chose the arrangement, and but for magnetic metals and some other magnets set the film's thinning and inner displacements and each slab's far face, which DFT holds as they are. r²SCAN+rVV10 in our DFT code (PAW, 480 eV, dipole correction) relaxed up to 6 Å on each side of the interface, and the same atoms of each slab alone, for up to three pairs of endings. The values are those of the pair with the highest work of separation less the cost of its two cuts, which is the potential's less what the bare slabs gain in DFT. Band edges are those of the unstrained bulk crystals in HSE06, plus any spin–orbit shift from r²SCAN in VASP, lined up by the atoms' potentials in each slab's middle, and followed to the interface along any field there.", "check_against_measurements": {"summary": "The barriers were compared with published measurements on 249 pairs, whatever face was measured and with a pair's two barriers related by its measured gap, and were 0.45 eV off for electrons and 0.53 for holes (root mean square), with the largest misses on wide gaps. Their differences between two substrates under one metal beat predicting none, though for electrons only narrowly without the gaps of over 5 eV, but those between two metals on one substrate didn't: they were 0.44 eV off against 0.38, though 70% of those measured at 0.2 eV or more had the right sign. The works were compared with those of 62 pairs, mostly from liquid drops on ceramics or glass and then raised by 28% (the median by which the solid metals' calculated surface energies exceed their liquids' measured surface tensions), and were 0.76 J/m² too high on average, most of all on nitrides, SiC and diamond, and their differences were worse than predicting none (1.04 against 0.54 J/m²). The dipole is unchecked. Where two metals' barriers were calculated to differ by 0.65 eV or more, the measured difference was typically a third of that, so a ranking of metals is the calculation's, and may not hold in real contacts. The 25 electron barriers that were calculated at 0.6 eV or less, with 1.5 eV or more for holes, were 0.5 eV too low on average. About a fifth of the library was added after this comparison: most of its magnets, ordered alloys and semimetals, every crystal of over 24 atoms, and those with Pr, Nd or a noble gas. Eleven electron barriers with those metals, seven of them Cr's, were then 0.77 eV off, or 0.43 without Cr on BN, which was 2.2 eV too low. Three more were stopped unfinished.", "properties": {"electron barrier": {"bar": "missed, with an error in a change of substrate of 0.63 eV, against a bar of 0.40 and 1.31 for predicting no change", "least_change_taken_as_resolved": "0.65 eV"}, "hole barrier": {"bar": "missed, with an error in a change of substrate of 0.80 eV, against a bar of 0.40 and 1.71 for predicting no change", "least_change_taken_as_resolved": "0.8 eV"}}, "failed": {"a barrier's change between two metals on one substrate": "an error of 0.44 eV, against a bar of 0.40 and 0.38 for predicting no change", "work of separation": "an error in a change of 1.04 J/m², against a bar of 0.45 and 0.54 for predicting no change"}}, "known_limit": "Against measurements of liquid metals on crystals with a gap, this method's works of separation did worse than predicting no change. They are those of ideal, clean faces, and can be many times the measured ones, above all on diamond, SiC and nitrides. Our DFT code often warns that a k-mesh, which is shifted off Γ, lacks the crystal's symmetry. For 107 bulk crystals with that warning, the HSE06 gaps were within 0.1 eV of VASP's. Its effect on the slabs is untested.", "warnings": ["Nothing tests how far the two crystals would react in time, or whether this interface could be grown. Other faces, endings or oxygen contents can give very different values."], "substrate": {"formula": "MgSe", "space_group": "Fm-3m", "lattice_lengths_A": [5.451, 5.451, 5.451], "face": "(100)", "cells_in_the_ending": 1, "outer_planes_before_relaxing": "MgSe, MgSe at 2.7 Å", "on_the_relaxed_bare_face": "each element's outermost atom lies at a depth of 0.0 Å for Se and 0.2 Å for Mg", "hse06_gap_eV": 2.54, "r2scan_rvv10_gap_without_spin_orbit_coupling_eV": 2.47, "spin_orbit_coupling_included": true, "bare_ionisation_energy_eV": 5.5, "bare_electron_affinity_eV": 2.97}, "film": {"formula": "Zr5Si3", "space_group": "P6_3/mcm", "lattice_lengths_A": [7.985, 7.985, 5.552], "face": "(10-10)", "cells_in_the_ending": 1, "outer_planes_before_relaxing": "Zr₂, Zr₂ at 0.5 Å, Si₂ at 0.9 Å, Si₂ at 2.5 Å", "on_the_relaxed_bare_face": "each element's outermost atom lies at a depth of 0.0 Å for Zr and 0.5 Å for Si", "note": "The lattice lengths are the unstrained crystal's, and the bare levels the strained film's.", "bare_work_function_eV": 3.59}, "fit": "2 cells of Zr₅Si₃(10-10) on 6 of MgSe(100), with [0001] along [001], in 89.1 Å² and 148 atoms; the film is strained by +2.4% and −1.8% in the plane and −0.2% along its normal", "values": {"electron_barrier_eV": 0.01, "hole_barrier_eV": 2.53, "work_of_separation_J_per_m2": 1.72, "shortest_distance_across_A": 2.87, "interface_dipole_eV": 0.61}, "standard_errors": {}, "definitions": {"electron_barrier_eV": "The substrate's conduction edge less the Fermi level.", "hole_barrier_eV": "The Fermi level less the substrate's valence edge.", "work_of_separation_J_per_m2": "The energy to part the interface into two relaxed slabs, with the film still strained.", "shortest_distance_across_A": "The shortest distance between an atom of the substrate and one of the film.", "interface_dipole_eV": "How far joining raises the film's levels against the substrate's, from where a common vacuum level puts them."}, "search": ["the learned potential PET-MAD, with D3's dispersion, relaxed 30 placings of 3 pairs of endings, and has a work of separation of 1.96 J/m² for this one", "MgSe ends, before relaxing and in one cell of its face, in MgSe, MgSe at 2.7 Å", "Zr₅Si₃ ends, before relaxing and in one cell of its face, in Zr₂, Zr₂ at 0.5 Å, Si₂ at 0.9 Å, Si₂ at 2.5 Å"], "other_endings": ["in the same DFT with Zr₅Si₃ ending in Zr₂Si₂, Zr₂ at 1.8 Å, Zr₂ at 2.3 Å, Si₂ at 2.7 Å, which ranks 0.59 J/m² behind: electron barrier 0.09 eV, hole barrier 2.44 eV, dipole +0.63 eV and work of separation 1.15 J/m², with a bare work function of 3.69 eV for Zr₅Si₃ and Si–Mg nearest across (its joined cell's furthest atom, of Se, moved 1.92 Å; less sure, for a rearranged joined cell and the start of a reaction or of mixing)", "in the same DFT with Zr₅Si₃ ending in Si₂, Zr₂ at 0.4 Å, Zr₂ at 0.9 Å, Zr₂Si₂ at 2.7 Å, which ranks 0.70 J/m² behind: electron barrier 0.09 eV, hole barrier 2.45 eV, dipole +1.40 eV and work of separation 0.96 J/m², with a bare work function of 4.45 eV for Zr₅Si₃ and Si–Mg nearest across (its joined cell's furthest atom, of Se, moved 0.45 Å)"], "bonding": "shortest distance across 2.87 Å (Zr–Se, the film's atom first); contacts within 1.17 times their covalent radii and 0.7 Å of both atoms' shortest: Zr–Se 13.5 per nm² at 2.87–2.95 Å, Zr–Mg 13.5 per nm² at 2.97–3.23 Å", "structure": {"cell_A": [[3.854, 3.854, 0.0], [-11.563, 11.563, 0.0], [0.0, 0.0, 44.8]], "symbols": "Mg Se Mg Se Mg Se Mg Se Mg Se Mg Se Mg Se Mg Se Mg Se Mg Se Mg Se Mg Se Mg Se Mg Se Mg Se Mg Se Mg Se Mg Se Mg Se Mg Se Mg Se Mg Se Mg Se Mg Se Mg Se Mg Se Mg Se Mg Se Mg Se Mg Se Mg Se Mg Se Mg Se Mg Se Mg Se Mg Se Mg Se Mg Se Mg Se Mg Se Mg Se Mg Se Zr Zr Si Si Zr Zr Zr Zr Si Si Si Si Zr Zr Zr Zr Zr Zr Si Si Zr Zr Zr Zr Si Si Si Si Zr Zr Zr Zr Zr Zr Si Si Zr Zr Zr Zr Si Si Si Si Zr Zr Zr Zr Zr Zr Si Si Zr Zr Zr Zr Si Si Si Si Zr Zr Zr Zr", "substrate_atoms": 84, "positions_from_the_learned_potential_A": [[-7.7, 11.56, 7.32], [-5.78, 9.63, 7.1], [-5.78, 9.64, 9.84], [-7.71, 11.56, 9.95], [-7.71, 11.56, 12.63], [-5.78, 9.64, 12.63], [-5.78, 9.64, 15.36], [-7.71, 11.56, 15.36], [-7.71, 11.56, 18.09], [-5.78, 9.64, 18.09], [-5.69, 9.67, 20.75], [-7.71, 11.57, 20.81], [-7.47, 8.08, 23.56], [-5.48, 9.84, 23.73], [-11.56, 11.56, 7.32], [-5.78, 13.48, 7.1], [-9.64, 9.64, 9.84], [-7.71, 15.42, 9.95], [-7.71, 15.42, 12.63], [-5.78, 13.49, 12.63], [-5.78, 13.49, 15.36], [-7.71, 15.42, 15.36], [-7.71, 15.42, 18.09], [-5.78, 13.49, 18.09], [-9.63, 9.64, 20.72], [-7.77, 15.36, 20.9], [-7.71, 11.56, 23.35], [-9.63, 9.64, 23.57], [-3.85, 7.71, 7.32], [-1.92, 5.77, 7.1], [-1.93, 5.78, 9.84], [-3.86, 7.71, 9.95], [-3.85, 7.71, 12.63], [-1.93, 5.78, 12.63], [-1.93, 5.78, 15.36], [-3.85, 7.71, 15.36], [-3.85, 7.71, 18.09], [-1.93, 5.78, 18.09], [-1.92, 5.79, 20.72], [-3.79, 7.77, 20.89], [-3.86, 3.86, 23.35], [-1.93, 5.79, 23.57], [-7.7, 7.71, 7.32], [-1.92, 9.63, 7.1], [-5.78, 5.78, 9.84], [-3.86, 11.56, 9.95], [-3.85, 11.56, 12.63], [-1.93, 9.64, 12.63], [-5.78, 5.78, 15.36], [-3.85, 11.56, 15.36], [-3.85, 11.56, 18.09], [-1.93, 9.64, 18.09], [-5.75, 5.88, 20.75], [-7.65, 7.77, 20.9], [-3.49, 7.95, 23.56], [-5.58, 6.08, 23.74], [0.01, 3.85, 7.32], [-9.63, 13.48, 7.1], [1.93, 1.93, 9.84], [-0.0, 3.85, 9.95], [0.0, 3.85, 12.63], [-9.64, 13.49, 12.63], [-9.64, 13.49, 15.36], [0.0, 3.85, 15.36], [0.0, 3.85, 18.09], [-9.64, 13.49, 18.09], [1.84, 1.9, 20.75], [-0.07, 3.79, 20.9], [-7.95, 15.05, 23.56], [1.62, 1.72, 23.74], [-3.85, 3.85, 7.32], [1.93, 5.77, 7.1], [-1.93, 1.93, 9.84], [-0.0, 7.71, 9.95], [0.0, 7.71, 12.63], [1.93, 5.78, 12.63], [1.93, 5.78, 15.36], [0.0, 7.71, 15.36], [0.0, 7.71, 18.09], [1.93, 5.78, 18.09], [1.89, 5.69, 20.75], [-3.85, 3.86, 20.81], [-0.37, 3.62, 23.56], [1.73, 5.48, 23.74], [-1.28, 3.22, 37.7], [-2.56, 8.35, 37.7], [-5.12, 7.05, 37.68], [1.27, 4.53, 37.68], [-3.62, 5.55, 36.04], [-0.23, 6.02, 36.04], [-4.81, 8.68, 35.42], [-6.74, 6.75, 35.41], [-2.08, 7.87, 35.11], [-1.76, 3.7, 35.11], [-4.64, 6.58, 33.55], [0.8, 5.0, 33.55], [-1.92, 5.79, 33.19], [-3.85, 3.86, 33.19], [-3.12, 8.91, 32.62], [-0.73, 2.66, 32.62], [-4.29, 6.23, 30.88], [0.45, 5.34, 30.88], [-2.23, 4.18, 30.88], [-1.61, 7.4, 30.88], [-0.7, 2.67, 29.14], [-3.14, 8.9, 29.14], [-1.92, 5.79, 28.59], [-3.85, 3.86, 28.59], [0.83, 5.0, 28.2], [-4.67, 6.58, 28.2], [-1.71, 3.74, 26.69], [-2.13, 7.83, 26.69], [1.06, 2.92, 26.3], [-0.93, 1.06, 26.31], [-0.19, 6.03, 25.8], [-3.65, 5.55, 25.8], [-7.07, 9.0, 37.7], [-8.34, 14.13, 37.7], [0.66, 1.27, 37.68], [-4.51, 10.31, 37.68], [-9.4, 11.34, 36.04], [-6.01, 11.8, 36.04], [0.97, 2.9, 35.42], [-0.96, 0.97, 35.41], [-7.86, 13.66, 35.11], [-7.54, 9.48, 35.11], [-10.42, 12.36, 33.55], [-4.99, 10.78, 33.55], [-7.7, 11.57, 33.19], [-9.63, 9.64, 33.19], [2.67, 3.13, 32.62], [-6.51, 8.44, 32.62], [-10.07, 12.01, 30.88], [-5.33, 11.12, 30.88], [-8.02, 9.96, 30.88], [-7.39, 13.18, 30.88], [-6.52, 8.42, 29.14], [2.68, 3.15, 29.14], [-7.7, 11.57, 28.59], [-9.63, 9.64, 28.59], [-4.99, 10.74, 28.2], [-10.42, 12.39, 28.2], [-7.58, 9.43, 26.68], [-7.82, 13.71, 26.69], [-4.9, 8.66, 26.3], [-2.91, 10.52, 26.31], [-6.02, 11.76, 25.8], [-9.39, 11.37, 25.8]], "relaxed_positions_A": [[-7.7, 11.56, 7.32], [-5.78, 9.63, 7.1], [-5.78, 9.64, 9.84], [-7.71, 11.56, 9.95], [-7.71, 11.56, 12.63], [-5.78, 9.64, 12.63], [-5.78, 9.64, 15.36], [-7.71, 11.56, 15.36], [-7.71, 11.56, 18.09], [-5.78, 9.64, 18.09], [-5.69, 9.67, 20.85], [-7.71, 11.56, 20.78], [-7.51, 8.0, 23.58], [-5.55, 9.79, 23.65], [-11.56, 11.56, 7.32], [-5.78, 13.48, 7.1], [-9.64, 9.64, 9.84], [-7.71, 15.42, 9.95], [-7.71, 15.42, 12.63], [-5.78, 13.49, 12.63], [-5.78, 13.49, 15.36], [-7.71, 15.42, 15.36], [-7.71, 15.42, 18.09], [-5.78, 13.49, 18.09], [-9.64, 9.64, 20.8], [-7.76, 15.36, 20.83], [-7.71, 11.56, 23.34], [-9.64, 9.64, 23.54], [-3.85, 7.71, 7.32], [-1.92, 5.77, 7.1], [-1.93, 5.78, 9.84], [-3.86, 7.71, 9.95], [-3.85, 7.71, 12.63], [-1.93, 5.78, 12.63], [-1.93, 5.78, 15.36], [-3.85, 7.71, 15.36], [-3.85, 7.71, 18.09], [-1.93, 5.78, 18.09], [-1.93, 5.78, 20.8], [-3.8, 7.76, 20.83], [-3.85, 3.86, 23.34], [-1.93, 5.78, 23.54], [-7.7, 7.71, 7.32], [-1.92, 9.63, 7.1], [-5.78, 5.78, 9.84], [-3.86, 11.56, 9.95], [-3.85, 11.56, 12.63], [-1.93, 9.64, 12.63], [-5.78, 5.78, 15.36], [-3.85, 11.56, 15.36], [-3.85, 11.56, 18.09], [-1.93, 9.64, 18.09], [-5.75, 5.87, 20.85], [-7.66, 7.77, 20.83], [-3.57, 7.91, 23.58], [-5.63, 6.01, 23.65], [0.01, 3.85, 7.32], [-9.63, 13.48, 7.1], [1.93, 1.93, 9.84], [-0.0, 3.85, 9.95], [0.0, 3.85, 12.63], [-9.64, 13.49, 12.63], [-9.64, 13.49, 15.36], [0.0, 3.85, 15.36], [0.0, 3.85, 18.09], [-9.64, 13.49, 18.09], [1.84, 1.9, 20.85], [-0.06, 3.8, 20.83], [-7.91, 15.13, 23.58], [1.7, 1.77, 23.65], [-3.85, 3.85, 7.32], [1.93, 5.77, 7.1], [-1.93, 1.93, 9.84], [-0.0, 7.71, 9.95], [0.0, 7.71, 12.63], [1.93, 5.78, 12.63], [1.93, 5.78, 15.36], [0.0, 7.71, 15.36], [0.0, 7.71, 18.09], [1.93, 5.78, 18.09], [1.89, 5.69, 20.85], [-3.85, 3.85, 20.78], [-0.29, 3.66, 23.58], [1.77, 5.55, 23.65], [-1.29, 3.22, 37.7], [-2.57, 8.35, 37.7], [-5.12, 7.05, 37.69], [1.27, 4.52, 37.69], [-3.62, 5.55, 36.05], [-0.23, 6.01, 36.05], [-4.82, 8.67, 35.42], [-6.74, 6.75, 35.42], [-2.09, 7.87, 35.12], [-1.76, 3.7, 35.12], [-4.64, 6.57, 33.55], [0.79, 4.99, 33.55], [-1.92, 5.78, 33.19], [-3.85, 3.86, 33.19], [-3.12, 8.91, 32.62], [-0.73, 2.66, 32.63], [-4.29, 6.23, 30.88], [0.45, 5.34, 30.88], [-2.24, 4.17, 30.88], [-1.61, 7.4, 30.88], [-0.72, 2.67, 29.14], [-3.12, 8.9, 29.14], [-1.92, 5.78, 28.55], [-3.85, 3.86, 28.58], [0.82, 4.97, 28.22], [-4.67, 6.59, 28.22], [-1.74, 3.73, 26.64], [-2.11, 7.84, 26.64], [1.08, 2.88, 26.31], [-0.98, 1.08, 26.31], [-0.16, 6.02, 25.78], [-3.69, 5.55, 25.78], [-7.07, 9.0, 37.7], [-8.35, 14.13, 37.7], [0.66, 1.27, 37.69], [-4.51, 10.3, 37.69], [-9.4, 11.33, 36.05], [-6.01, 11.8, 36.05], [0.97, 2.89, 35.42], [-0.96, 0.97, 35.42], [-7.87, 13.65, 35.12], [-7.55, 9.48, 35.12], [-10.42, 12.36, 33.55], [-4.99, 10.77, 33.55], [-7.71, 11.57, 33.19], [-9.63, 9.64, 33.19], [2.66, 3.13, 32.62], [-6.51, 8.44, 32.63], [-10.08, 12.01, 30.88], [-5.34, 11.12, 30.88], [-8.02, 9.95, 30.88], [-7.39, 13.18, 30.88], [-6.51, 8.44, 29.14], [2.67, 3.13, 29.14], [-7.71, 11.57, 28.58], [-9.63, 9.64, 28.55], [-4.97, 10.74, 28.22], [-10.44, 12.39, 28.22], [-7.58, 9.45, 26.64], [-7.83, 13.68, 26.64], [-4.93, 8.69, 26.31], [-2.87, 10.49, 26.31], [-6.02, 11.72, 25.78], [-9.4, 11.4, 25.78]], "largest_force_eV_per_A": 0.07}, "run_times": ["structure search with the learned potential PET-MAD and D3 (148 atoms): 253 s on 16 vCPUs (AMD EPYC).", "r²SCAN+rVV10 potentials and edges of a bulk crystal in our DFT code (2 atoms): 5 s on 16 vCPUs (AMD EPYC).", "HSE06 band edges of a bulk crystal in our DFT code (2 atoms): 6 s on 16 vCPUs (AMD EPYC).", "r²SCAN+rVV10 relaxation of a slab in our DFT code, 7 runs (64 to 148 atoms): 42 to 1,532 s each on 16 vCPUs (AMD EPYC, Intel Xeon).", "r²SCAN+rVV10 single point of a slab in our DFT code, 7 runs (64 to 148 atoms): 29 to 527 s each on 16 vCPUs (AMD EPYC, Intel Xeon)."]}